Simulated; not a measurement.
{"reaction": "WOF4 + HCOOH → W(HCOO)(OH)F4", "what": "Addition in the gas: the H–HCOO bond of HCOOH adds across W=O, with HCOO going to W.", "abbreviations": {"HCOO": "formate"}, "about": "One reaction of two uncharged molecules in the gas. The first is a precursor for atomic layer or chemical vapour deposition, a fragment of one or the product of its earlier exchanges, and the other a co-reactant, etchant, by-product or radical that it may meet. Such reactions run where doses overlap, and are only analogues of those on a surface. The reaction was listed by rule, so the same pair may react faster in another way, and its molecules may never have been made. Each is taken as a monomer, though some, such as BH3 and many of Al's, dimerise. Formulas show which atoms are joined, and no multiple bonds.", "method": {"program": "PySCF 2.15.1, in Gaussian basis sets with density fitting. Elements beyond Kr have scalar-relativistic core potentials, and lighter ones no relativity.", "search": "The learned potential OrbMol-v2 searched each molecule's shapes, conformers and spins. It sought the path from random guesses with the bonds half made, and by drawing the free molecules together, and followed each saddle down on both sides. Isomers of one complex are taken to interconvert freely.", "structures": "The lowest few forms of each molecule and the lowest path's saddles were relaxed in ωB97X-D3(BJ), in def2-TZVP with def2-SVP on C and H. So were that path's intermediates, and the reactants' complex and the deepest one where the potential binds them by over 34 kJ/mol, in one whole spin. That functional also gave the harmonic vibrations (by finite differences), the dipoles, the Mayer bond orders and the Hirshfeld charges, whose free atoms are spherical, spin-restricted Hartree–Fock ones.", "energies": "Single points on those structures in def2-TZVPD, with no counterpoise correction. ωB97M-V is the main method, and each molecule has the spin that is lowest in it. Open shells are unrestricted, and so is a singlet saddle, pair's complex or molecule with a partly filled d shell, where ωB97X-D3(BJ) finds that lower. Those states were tested for stability only in that functional, from which the others start. The d⁰ molecules of Cr, Ru and Os were tested too, unless a doubt says otherwise, but are taken as open shells only where all four functionals prefer that by 8 kJ/mol or more, since exact exchange favours it. Other singlet molecules are restricted and untested. r²SCAN has no exact exchange, and usually puts barriers too low. Spin–orbit coupling is left out, but for the levels of free O, OH and halogen atoms, which are from separate first-order PBE0 runs in our DFT code.", "CCSD(T)": "On restricted Hartree–Fock orbitals with a frozen core, in def2-TZVPP, plus MP2's change on going to def2-QZVPP. It isn't extrapolated to a complete basis. Transition metals' outer s and p shells, and the d shells of Ga to Br and In to I, are correlated in these valence bases with no counterpoise correction, which overbinds their saddles and complexes (by up to 26 kJ/mol, or 39%, in a few tests in MP2).", "thermal_terms": "Ideal gases at 1 bar, of rigid rotors with unscaled harmonic vibrations, each in one conformer. The entropy of modes under about 100 cm⁻¹ is damped by Grimme's formula. All the methods share these terms."}, "known_errors": ["Against measurements on small molecules, ωB97M-V missed three of our five marks. Its reaction enthalpies are off by 7 kJ/mol on average (8%) in 27 cases with no transition metal, which passed, and by 20 (24%) in 14 with one, which missed. Its 16 rates of abstraction are off threefold on average, which passed. Its 12 other rates are off twentyfold, and their changes between like cases by 106%, which missed. The worst are its only two of transition metals: Ti(NMe2)4 with NH3 is ten million times too slow, for no known reason, and Fe(CO)4 with H2, which changes spin, 20,000 times too fast. Its 20 activation energies are off by 7 kJ/mol (42%), which missed. In that order CCSD(T), which lacks that Ti case, is off by 6%, 16%, elevenfold, eightfold and 21%. Four more cases have no calculated rate. Nearly all the rates are of silanes and germanes, and none is of Mo, W, Ru, Rh or Ir, nor of an exchange between centres, a silylation, an addition to an oxo or a transfer of O.", "In 47 random cases with a rate, most of them small, a separate search from other random starts gave one over ten times higher in 1 (2%), by 300,000 times, and over ten times lower in 2.", "DFT refines only the potential's lowest saddle for a stage, unless that fails. "], "molecules": {"WOF4": {"spin": "singlet", "charges_e": ["W +1.01"], "dipole_D": 0.39, "symmetry_number": 4}, "HCOOH": {"spin": "singlet", "reacting_bonds": ["H–O 0.97 Å, order 0.95"], "dipole_D": 1.52, "symmetry_number": 1}, "W(HCOO)(OH)F4": {"spin": "singlet", "reacting_bonds": ["W–O 1.88 Å, order 1.08; summed over that group's 2 donor atoms, 1.12", "H–O 0.96 Å, order 0.93"], "charges_e": ["W +0.94"], "dipole_D": 3.07, "symmetry_number": 1}}, "the_parted_bond_in_the_product": "H–O 3.46 Å, order 0.00", "reaction_enthalpy_at_298_K_kJ_mol": {"ωB97M-V": 7.6, "PW6B95-D3(BJ)": 4.0, "PBE0-D3(BJ)": 6.1, "r²SCAN-D4": -5.6, "CCSD(T)": 24.3, "range": "29.9 kJ/mol, 314% of their mean size", "signs": "differ"}, "of_which_zero_point_kJ_mol": -3.2, "reaction_entropy_at_298_K_J_mol_K": -137.8, "ωB97M-V_reaction_free_energy_at_1_bar_kJ_mol": {"100 °C": 60.0, "200 °C": 75.0, "300 °C": 89.8, "400 °C": 104.5}, "paths": [{"whole_spin": "singlet", "tries": 240, "path": "The lowest found, which DFT didn't confirm whole, so it has no rate. A lower one may exist.", "stages": [{"no_saddle_in_DFT": "The potential has one between the reactants' complex and the product. DFT converged one from it, but its descents didn't reach those minima.", "electronic_energy_of_the_potentials_saddle_over_the_free_reactants_kJ_mol": {"ωB97M-V": 9.0, "PW6B95-D3(BJ)": 7.1, "PBE0-D3(BJ)": 8.6, "r²SCAN-D4": -5.2, "range": "14.2 kJ/mol, of values near zero", "signs": "differ"}}]}], "run_times": ["search over shapes, conformers and spins, with the learned potential OrbMol-v2, 3 runs (5 to 11 atoms): 18 to 73 s each on 4 vCPUs (AMD EPYC).", "ωB97X-D3(BJ) relaxations and vibrations, and single points in four functionals, in PySCF, 3 runs (6 to 11 atoms): 185 to 2,569 s each on 8 vCPUs (AMD EPYC).", "ωB97X-D3(BJ) relaxations and vibrations, and single points in four functionals, in PySCF (5 atoms): 63 s on 4 vCPUs (AMD EPYC).", "search for a reaction's path, with the learned potential OrbMol-v2, 2 runs (11 atoms): 320 to 481 s each on 16 vCPUs (AMD EPYC).", "ωB97X-D3(BJ) saddle search and vibrations, and single points in four functionals, in PySCF (11 atoms): 6,490 s on 8 vCPUs (Intel Xeon).", "ωB97X-D3(BJ) relaxation of a complex, its vibrations, and single points in four functionals, in PySCF (11 atoms): 1,505 s on 8 vCPUs (AMD EPYC).", "CCSD(T) in a triple-zeta basis, and MP2 in that and a quadruple-zeta one, in PySCF (6 atoms): 486 s on 8 vCPUs (AMD EPYC).", "CCSD(T) in a triple-zeta basis, and MP2 in that and a quadruple-zeta one, in PySCF (5 atoms): 26 s on 4 vCPUs (AMD EPYC).", "search for forms with the ligands in other places, with the learned potential OrbMol-v2 (11 atoms): 44 s on 4 vCPUs (AMD EPYC).", "CCSD(T) in a triple-zeta basis, and MP2 in that and a quadruple-zeta one, in PySCF (11 atoms): 3,951 s on 32 vCPUs (AMD EPYC)."]}